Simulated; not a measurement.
{"material": "amorphous Al₇₁Si₂₉ oxide", "family": "silicate, aluminate and oxynitride glasses", "design": {"Al": 71, "Mg": 0, "Sr": 0, "La": 0, "Y": 0, "Sc": 0, "Ta": 0, "Ti": 0, "nitrogen": 0}, "nominal_atomic_percent": {"Al": 26.84, "Si": 10.96, "O": 62.19}, "method": "One small cell of this glass, which a learned potential quenched from the melt. r²SCAN in the DFT code relaxed the atoms without spin, in a cell whose volume the potential had set, and HSE06 was run on the result. A gap lies between a cell's highest filled and lowest empty levels at Γ, so tail and defect states count. The formation energy is from the elements' crystals and O₂ and N₂ molecules, with no correction. The quench is many orders of magnitude faster than any real melt's, and the glass has no hydrogen or pores, so a deposited film may be denser or lighter. This composition may crystallise or unmix when it is really melted.", "check_against_measurements": "None of these values has been checked against measurements.", "atoms_in_the_cell": {"Al": 22, "O": 51, "Si": 9}, "shows_crystalline_order": false, "formation_energy_ev_per_atom": -3.037, "r2scan_gap_ev": 4.523, "hse06_gap_ev": 5.644, "relaxation": {"converged": true, "steps": 10, "energy_change_ev": -0.087, "largest_force_left_ev_per_angstrom": 0.032}, "structure_from_the_learned_potential": {"cubic_cell_side_angstrom": 10.066, "positions_angstrom": {"Al": [[7.064, 3.426, 7.557], [6.754, 2.92, 3.005], [5.601, 6.389, 7.105], [4.268, 8.256, 2.917], [9.188, 4.897, 1.89], [9.835, 3.621, 9.181], [3.875, 7.636, 8.445], [5.058, 4.727, 9.73], [0.31, 4.941, 4.711], [6.069, 1.692, 5.617], [3.75, 9.851, 0.796], [6.721, 10.039, 1.588], [7.358, 2.712, 0.444], [0.898, 9.915, 5.651], [0.281, 1.18, 10.024], [7.883, 0.081, 6.574], [0.254, 6.64, 9.648], [8.809, 7.925, 1.944], [5.277, 4.435, 4.905], [3.311, 6.313, 4.61], [8.75, 5.567, 7.042], [4.986, 9.162, 5.817]], "O": [[1.713, 6.975, 0.422], [0.118, 6.369, 7.871], [1.748, 5.936, 5.501], [5.074, 9.602, 1.998], [4.755, 5.92, 5.657], [6.547, 9.925, 5.419], [9.874, 9.931, 9.061], [7.576, 2.251, 4.441], [4.733, 6.047, 8.612], [7.926, 9.244, 2.487], [7.305, 9.838, 10.004], [1.253, 2.63, 9.377], [4.475, 0.788, 6.204], [3.547, 3.967, 10.033], [6.519, 1.747, 1.655], [1.894, 0.565, 6.877], [8.039, 8.817, 7.674], [0.358, 7.737, 2.488], [5.083, 2.439, 3.985], [9.214, 5.944, 5.476], [7.241, 1.659, 7.105], [6.406, 4.667, 3.565], [3.995, 8.809, 9.589], [8.96, 7.751, 0.035], [7.047, 5.509, 7.309], [0.534, 8.3, 6.017], [3.361, 1.351, 0.274], [9.339, 0.711, 5.659], [0.953, 0.669, 1.421], [7.93, 3.693, 1.823], [3.973, 8.29, 4.674], [5.127, 8.082, 7.176], [3.431, 2.472, 7.934], [9.862, 1.884, 3.282], [2.439, 7.318, 7.58], [2.88, 6.762, 2.94], [2.824, 2.584, 5.43], [5.6, 7.113, 2.965], [9.767, 5.037, 0.173], [8.942, 2.287, 9.914], [5.836, 3.428, 6.214], [8.835, 3.943, 7.806], [6.381, 3.501, 9.237], [9.954, 3.347, 5.382], [8.034, 6.303, 2.182], [5.822, 5.288, 1.081], [2.777, 8.907, 1.952], [3.671, 4.494, 4.012], [2.506, 2.241, 2.848], [0.373, 4.853, 3.012], [1.528, 0.136, 4.071]], "Si": [[1.841, 7.548, 1.935], [1.223, 1.173, 2.905], [3.1, 1.569, 6.661], [1.173, 7.021, 6.676], [3.439, 2.875, 3.973], [2.949, 2.609, 9.479], [9.201, 2.107, 4.73], [6.423, 5.892, 2.411], [8.486, 9.113, 9.192]]}}, "structure_relaxed_by_dft": {"cubic_cell_side_angstrom": 10.066, "positions_angstrom": {"Al": [[7.076, 3.444, 7.567], [6.762, 2.933, 3.022], [5.594, 6.359, 7.088], [4.252, 8.268, 2.928], [9.18, 4.914, 1.907], [9.835, 3.643, 9.2], [3.912, 7.628, 8.463], [5.062, 4.716, 9.745], [0.278, 4.959, 4.709], [6.084, 1.688, 5.651], [3.769, 9.823, 0.783], [6.716, 10.039, 1.612], [7.365, 2.698, 0.461], [0.894, 9.902, 5.639], [0.291, 1.19, 10.014], [7.902, 0.085, 6.586], [0.248, 6.672, 9.654], [8.807, 7.939, 1.98], [5.245, 4.394, 4.896], [3.297, 6.309, 4.606], [8.755, 5.576, 7.029], [5.002, 9.154, 5.821]], "O": [[1.735, 6.98, 0.393], [0.13, 6.383, 7.865], [1.721, 5.954, 5.508], [5.061, 9.634, 2.034], [4.74, 5.893, 5.638], [6.566, 9.931, 5.425], [9.871, 9.972, 9.015], [7.579, 2.268, 4.466], [4.721, 6.002, 8.587], [7.91, 9.244, 2.523], [7.324, 9.901, 10.023], [1.256, 2.648, 9.379], [4.5, 0.789, 6.224], [3.565, 3.923, 10.052], [6.52, 1.755, 1.681], [1.925, 0.514, 6.858], [8.032, 8.818, 7.689], [0.361, 7.702, 2.474], [5.073, 2.467, 3.983], [9.131, 5.921, 5.435], [7.263, 1.667, 7.121], [6.396, 4.675, 3.573], [4.163, 8.753, 9.635], [8.975, 7.804, 0.055], [7.051, 5.488, 7.311], [0.503, 8.29, 6.011], [3.323, 1.286, 0.186], [9.351, 0.719, 5.662], [0.908, 0.634, 1.417], [7.94, 3.69, 1.838], [3.955, 8.297, 4.689], [5.158, 8.055, 7.166], [3.398, 2.496, 7.893], [9.844, 1.879, 3.275], [2.467, 7.386, 7.572], [2.883, 6.763, 2.94], [2.808, 2.522, 5.377], [5.602, 7.14, 2.977], [9.759, 5.068, 0.184], [8.953, 2.305, 9.93], [5.834, 3.422, 6.229], [8.866, 3.956, 7.801], [6.394, 3.498, 9.25], [9.972, 3.351, 5.381], [8.022, 6.312, 2.192], [5.79, 5.306, 1.1], [2.779, 8.885, 1.926], [3.634, 4.478, 4.003], [2.476, 2.23, 2.806], [0.371, 4.844, 3.017], [1.52, 0.134, 4.063]], "Si": [[1.845, 7.529, 1.919], [1.192, 1.163, 2.892], [3.1, 1.547, 6.633], [1.2, 7.052, 6.689], [3.416, 2.862, 3.93], [2.953, 2.594, 9.449], [9.21, 2.115, 4.734], [6.408, 5.91, 2.425], [8.488, 9.158, 9.201]]}}, "run_times": ["a learned potential's quench at 7 K/ps in LAMMPS, 4 melts to a run, 4 runs (402 atoms): 4,842 to 4,930 s each on 4 vCPUs (AMD EPYC).", "a learned potential's quench of 6 small cells in LAMMPS (82 atoms): 234 s on 4 vCPUs (Intel Xeon).", "r²SCAN relaxation, 6 runs (82 atoms): 10 to 29 s each on 16 vCPUs (AMD EPYC, Intel Xeon).", "r²SCAN single point, 6 runs (82 atoms): 5 to 12 s each on 16 vCPUs (AMD EPYC, Intel Xeon).", "HSE06 single point, 6 runs (82 atoms): 11 to 30 s each on 16 vCPUs (AMD EPYC, Intel Xeon)."]}